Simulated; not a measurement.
{"formula": "Zr2MnRu5B2", "space_group": "P4/mbm", "property": "Bader charges", "method": {"name": "r²SCAN, with Bader's analysis of the density", "program": "our DFT code", "known_error": "In our tests on over 100 crystals, our DFT code's and VASP's mean charges of an element differed by 0.01 e in the median, and by about 0.3 e at most, in perchlorates, where our DFT code's match a calculation with all the electrons."}, "notes": ["Sites are numbered by element in the order of the structure's list, and are given only where an element's atoms differ by 0.05 e or more.", "A Bader charge is not an oxidation state: in a salt it's usually smaller, and in an alloy it also counts how the atoms share the space.", "Our own script averages the atoms' charges, and gives any maximum of the density on a bond between two like atoms of a non-metal or metalloid to those atoms.", "Electrons between the atoms, as in an electride, count as an atom's unless the density has a maximum there.", "The remaining notes are on the crystal's structure and ground state.", "A non-collinear magnetic order, of which none was calculated, may be lower.", "r²SCAN can give a metal moments that are too large, or that the real one lacks, and can choose the wrong order."], "caution": "The crystal's structure or ground state is in some doubt; see the notes after the results.", "values": {"mean_charges_e": {"Zr": 1.7, "Mn": 0.58, "Ru": -0.64, "B": -0.39}, "charges_of_unlike_sites_e": {"Ru1": -0.5, "Ru2": -0.67}, "mean_basin_volumes_Å3": {"Zr": 12.2, "Mn": 10.9, "Ru": 16.4, "B": 7.8}}, "structure": {"cell": {"a": 9.307, "c": 3.07}, "sites": [["Zr", "4g", 0.176, 0.676, 0], ["Mn", "2a", 0, 0, 0], ["Ru", "2c", 0, 0.5, 0.5], ["Ru", "8j", 0.0711, 0.2149, 0.5], ["B", "4g", 0.3763, 0.8763, 0]], "relaxed_in": "r²SCAN", "starting_structure": "a guess, made by putting other elements into another crystal's structure, and relaxing or resizing it with learned potentials"}, "ground_state": {"method": "r²SCAN", "program": "our DFT code", "energy_above_hull_meV_per_atom": 0, "magnetic_order": "ferromagnetic", "kind_of_order_is_decided_in_this_method": false}, "notes_on_the_results": {"notes": ["The remaining notes are on the crystal's structure and ground state.", "The magnetic order is undecided, since the lowest states are too close to rank with confidence."]}, "run_times": {"this_property": ["Our DFT code, r²SCAN single point with Bader charges (20 atoms, 400 k-points, spin-polarised): 65 s on 16 vCPUs (AMD EPYC)."]}}